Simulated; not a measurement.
{"formula": "Lu5Ge3O", "space_group": "I4/mcm", "property": "Bader charges", "method": {"name": "r²SCAN, with Bader's analysis of the density", "program": "our DFT code", "known_error": "In our tests on over 100 crystals, our DFT code's and VASP's mean charges of an element differed by 0.01 e in the median, and by about 0.3 e at most, in perchlorates, where our DFT code's match a calculation with all the electrons."}, "notes": ["Sites are numbered by element in the order of the structure's list, and are given only where an element's atoms differ by 0.05 e or more.", "A Bader charge is not an oxidation state: in a salt it's usually smaller, and in an alloy it also counts how the atoms share the space.", "Our own script averages the atoms' charges, and gives any maximum of the density on a bond between two like atoms of a non-metal or metalloid to those atoms.", "Electrons between the atoms, as in an electride, count as an atom's unless the density has a maximum there."], "caution": "The crystal's structure or ground state is in some doubt; see the notes after the results.", "values": {"mean_charges_e": {"Lu": 1.56, "Ge": -2.11, "O": -1.47}, "charges_of_unlike_sites_e": {"Lu1": 1.43, "Lu2": 1.59, "Ge1": -2.22, "Ge2": -2.06}, "mean_basin_volumes_Å3": {"Lu": 16.1, "Ge": 31.7, "O": 12.8}}, "structure": {"cell": {"a": 7.613, "c": 13.002}, "sites": [["Lu", "4c", 0, 0, 0], ["Lu", "16l", 0.1538, 0.6538, 0.1442], ["Ge", "4a", 0, 0, 0.25], ["Ge", "8h", 0.3531, 0.8531, 0], ["O", "4b", 0, 0.5, 0.25]], "relaxed_in": "r²SCAN", "starting_structure": "a guess, made by putting other elements into a known structure and scaling its cell"}, "ground_state": {"method": "r²SCAN", "program": "our DFT code", "energy_above_hull_meV_per_atom": 33, "magnetic_order": "ferromagnetic"}, "notes_on_the_results": {"notes": ["The remaining notes are on the crystal's structure and ground state.", "The crystal lies 33 meV per atom above another structure of this formula, one built by analogy with a form of La₅Ge₃O, in space group P6_3/mcm.", "DFT often gives a metal weak moments that the real one lacks, so this one's may not be real."]}, "run_times": {"this_property": ["Our DFT code, r²SCAN single point with Bader charges (18 atoms, 245 k-points, spin-polarised): 84 s on 16 vCPUs (AMD EPYC)."]}}